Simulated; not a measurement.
{"material": "Pnma LaGaO₃(100) on I4/mmm BaO₂(001)", "family": "junctions of semiconductors and insulators", "design": {"substrate": "BaO2", "film": "LaGaO3", "fit": 1}, "method": "One abrupt interface between two stoichiometric slabs in vacuum, at 0 K, with the film strained to the substrate. Indices are on the axes of each space group's standard setting. Each crystal was relaxed beforehand in r²SCAN+rVV10 in VASP. The learned potential PET-MAD ranked its faces and endings, and with D3 chose the arrangement, and but for magnetic metals and some other magnets set the film's thinning and inner displacements and each slab's far face, which DFT holds as they are. r²SCAN+rVV10 in our DFT code (PAW, 480 eV, dipole correction) relaxed up to 6 Å on each side of the interface, and the same atoms of each slab alone, for up to three pairs of endings. The values are those of the pair with the highest work of separation less the cost of its two cuts, which is the potential's less what the bare slabs gain in DFT. Band edges are those of the unstrained bulk crystals in HSE06, plus any spin–orbit shift from r²SCAN in VASP, lined up by the atoms' potentials in each slab's middle, and followed to the interface along any field there.", "check_against_measurements": {"summary": "The valence offsets were compared with published measurements on 103 pairs, whatever face was measured, and the conduction offsets on 40, many of them derived from measured gaps. They were 0.91 and 0.93 eV off (root mean square). Half of the valence offsets were within 0.38 eV, but 19 missed by over 1 eV, and the worst by 3.9 eV. Sorted afterwards, those with a face that is said to be made neutral by a partly filled plane, or with a warning of a field, did no better than predicting no change, and those with a gap of over 6 eV were about 1.2 eV off. The work and the dipole are unchecked. About a fifth of the library was added after this comparison: most of its magnets, ordered alloys and semimetals, every crystal of over 24 atoms, and those with Pr, Nd or a noble gas.", "properties": {"valence offset": {"bar": "missed, with a mean error in a change of 0.92 eV, against a bar of 0.35 and 1.76 for predicting no change", "least_change_taken_as_resolved": "0.95 eV"}, "conduction offset": {"bar": "missed, with a mean error in a change of 0.70 eV, against a bar of 0.35 and 1.42 for predicting no change", "least_change_taken_as_resolved": "0.95 eV"}}}, "known_limit": "Our DFT code often warns that a k-mesh, which is shifted off Γ, lacks the crystal's symmetry. For 107 bulk crystals with that warning, the HSE06 gaps were within 0.1 eV of VASP's. Its effect on the slabs is untested.", "warnings": ["Nothing tests how far the two crystals would react in time, or whether this interface could be grown. Other faces, endings or oxygen contents can give very different values."], "caution": "Some of these results are doubtful; see the notes after them.", "substrate": {"formula": "BaO2", "space_group": "I4/mmm", "lattice_lengths_A": [3.79, 3.79, 6.813], "face": "(001)", "cells_in_the_ending": 1, "outer_planes_before_relaxing": "O, Ba at 0.7 Å, O at 1.5 Å", "on_the_relaxed_bare_face": "each element's outermost atom lies at a depth of 0.0 Å for O and 0.8 Å for Ba", "hse06_gap_eV": 3.86, "r2scan_rvv10_gap_without_spin_orbit_coupling_eV": 2.68, "spin_orbit_coupling_included": true, "bare_ionisation_energy_eV": 5.54, "bare_electron_affinity_eV": 1.68}, "film": {"formula": "LaGaO3", "space_group": "Pnma", "lattice_lengths_A": [5.491, 7.771, 5.51], "face": "(100)", "cells_in_the_ending": 1, "outer_planes_before_relaxing": "O₂, La₂Ga₂O₂ at 1.2 Å, O₄ at 2.6 Å (the cut goes through a plane of O₄, and leaves it partly filled, with O₂)", "on_the_relaxed_bare_face": "each element's outermost atom lies at a depth of 0.0 Å for O, 0.9 Å for La and 1.0 Å for Ga", "note": "The lattice lengths are the unstrained crystal's, and the bare levels the strained film's.", "hse06_gap_eV": 5.5, "r2scan_rvv10_gap_without_spin_orbit_coupling_eV": 4.46, "spin_orbit_coupling_included": true, "bare_ionisation_energy_eV": 7.63, "bare_electron_affinity_eV": 2.13}, "fit": "2 cells of LaGaO₃(100) on 6 of BaO₂(001), with [010] along [100], in 86.2 Å² and 248 atoms; the film is strained by +3.2% and −2.5% in the plane and −0.1% along its normal", "values": {"valence_offset_eV": -1.04, "conduction_offset_eV": 0.61, "work_of_separation_J_per_m2": 0.79, "shortest_distance_across_A": 2.44, "interface_dipole_eV": 1.05, "alignment": "straddling (type I), with the lower conduction edge in BaO₂ and the higher valence edge in BaO₂"}, "standard_errors": {}, "definitions": {"valence_offset_eV": "The film's valence edge less the substrate's.", "conduction_offset_eV": "The film's conduction edge less the substrate's.", "work_of_separation_J_per_m2": "The energy to part the interface into two relaxed slabs, with the film still strained.", "shortest_distance_across_A": "The shortest distance between an atom of the substrate and one of the film.", "interface_dipole_eV": "How far joining raises the film's levels against the substrate's, from where a common vacuum level puts them."}, "search": ["the learned potential PET-MAD, with D3's dispersion, relaxed 32 placings of 2 pairs of endings, and has a work of separation of 0.81 J/m² for this one", "BaO₂ ends, before relaxing and in one cell of its face, in O, Ba at 0.7 Å, O at 1.5 Å", "LaGaO₃ ends, before relaxing and in one cell of its face, in O₂, La₂Ga₂O₂ at 1.2 Å, O₄ at 2.6 Å (the cut goes through a plane of O₄, and leaves it partly filled, with O₂)"], "other_endings": ["in the same DFT with LaGaO₃ ending in O₂, La₂Ga₂O₂ at 1.5 Å, O₄ at 2.9 Å (the cut goes through a plane of O₄, and leaves it partly filled, with O₂), which ranks 0.12 J/m² behind: valence offset −1.39 eV, conduction offset +0.26 eV, dipole +0.76 eV and work of separation 0.65 J/m², with a bare ionisation energy of 7.69 eV for LaGaO₃ and La–O nearest across (its joined cell's furthest atom, of O, moved 0.88 Å)"], "bonding": "shortest distance across 2.44 Å (La–O, the film's atom first); contacts within 1.17 times their covalent radii and 0.7 Å of both atoms' shortest: La–O 3.5 per nm² at 2.44–2.97 Å, O–Ba 4.6 per nm² at 2.60–2.72 Å", "structure": {"cell_A": [[7.581, 0.0, 0.0], [0.0, 11.371, 0.0], [0.0, 0.0, 53.76]], "symbols": "O Ba O O Ba O O Ba O O Ba O O Ba O O Ba O O Ba O O Ba O O Ba O O Ba O O Ba O O Ba O O Ba O O Ba O O Ba O O Ba O O Ba O O Ba O O Ba O O Ba O O Ba O O Ba O O Ba O O Ba O O Ba O O Ba O O Ba O O Ba O O Ba O O Ba O O Ba O O Ba O O Ba O O Ba O O Ba O O Ba O O O La O Ga Ga O La O O O O La O Ga Ga O La O O O O La O Ga Ga O La O O O O La O Ga Ga O La O O O O La O Ga Ga O La O O O O La O Ga Ga O La O O O O La O Ga Ga O La O O O O La O Ga Ga O La O O O O La O Ga Ga O La O O O O La O Ga Ga O La O O O O La O Ga Ga O La O O O O La O Ga Ga O La O O O O La O Ga Ga O La O O O O La O Ga Ga O La O O", "substrate_atoms": 108, "positions_from_the_learned_potential_A": [[3.79, 3.78, 7.44], [1.89, 1.88, 8.2], [7.57, 11.36, 8.93], [1.89, 1.9, 10.84], [7.58, 11.36, 11.58], [1.9, 1.9, 12.32], [3.79, 3.79, 14.23], [1.9, 1.9, 14.98], [0.0, 0.0, 15.72], [1.9, 1.9, 17.64], [0.0, 0.0, 18.38], [1.9, 1.9, 19.13], [3.79, 3.79, 21.05], [1.9, 1.9, 21.74], [7.56, 11.34, 22.52], [1.9, 1.87, 24.26], [0.02, 0.07, 25.08], [1.9, 1.83, 25.74], [3.79, 7.57, 7.44], [1.89, 5.67, 8.2], [7.57, 3.78, 8.93], [1.89, 5.69, 10.84], [7.58, 3.78, 11.58], [1.9, 5.69, 12.32], [3.79, 7.58, 14.23], [1.9, 5.69, 14.98], [0.0, 3.79, 15.72], [1.9, 5.69, 17.64], [0.0, 3.79, 18.38], [1.9, 5.69, 19.13], [3.79, 7.58, 21.05], [1.9, 5.69, 21.83], [7.56, 3.83, 22.53], [1.9, 5.69, 24.56], [0.05, 3.7, 25.21], [1.9, 5.65, 26.06], [3.79, 11.36, 7.44], [1.89, 9.46, 8.2], [7.57, 7.57, 8.93], [1.89, 9.48, 10.84], [7.58, 7.57, 11.58], [1.9, 9.48, 12.32], [3.79, 11.37, 14.23], [1.9, 9.48, 14.98], [0.0, 7.58, 15.72], [1.9, 9.48, 17.64], [0.0, 7.58, 18.38], [1.9, 9.48, 19.13], [3.79, 11.37, 21.05], [1.89, 9.46, 21.8], [7.55, 7.57, 22.54], [1.9, 9.5, 24.42], [0.09, 7.63, 25.37], [1.9, 9.65, 25.9], [7.58, 3.78, 7.44], [5.68, 1.88, 8.2], [3.78, 11.36, 8.93], [5.68, 1.9, 10.84], [3.79, 11.36, 11.58], [5.69, 1.9, 12.32], [7.58, 3.79, 14.23], [5.69, 1.9, 14.98], [3.79, 0.0, 15.72], [5.69, 1.9, 17.64], [3.79, 0.0, 18.38], [5.69, 1.9, 19.13], [7.58, 3.79, 21.05], [5.69, 1.9, 21.78], [3.81, 11.34, 22.52], [5.69, 1.92, 24.34], [3.77, 0.07, 25.08], [5.69, 1.84, 25.83], [7.58, 7.57, 7.44], [5.68, 5.67, 8.2], [3.78, 3.78, 8.93], [5.68, 5.69, 10.84], [3.79, 3.78, 11.58], [5.69, 5.69, 12.32], [7.58, 7.58, 14.23], [5.69, 5.69, 14.98], [3.79, 3.79, 15.72], [5.69, 5.69, 17.64], [3.79, 3.79, 18.38], [5.69, 5.69, 19.13], [7.58, 7.58, 21.05], [5.69, 5.68, 21.75], [3.81, 3.83, 22.53], [5.69, 5.69, 25.03], [3.74, 3.7, 25.21], [5.69, 5.29, 26.47], [7.58, 11.36, 7.44], [5.68, 9.46, 8.2], [3.78, 7.57, 8.93], [5.68, 9.48, 10.84], [3.79, 7.57, 11.58], [5.69, 9.48, 12.32], [7.58, 11.37, 14.23], [5.69, 9.48, 14.98], [3.79, 7.58, 15.72], [5.69, 9.48, 17.64], [3.79, 7.58, 18.38], [5.69, 9.48, 19.13], [7.58, 11.37, 21.05], [5.69, 9.46, 21.78], [3.83, 7.57, 22.54], [5.68, 9.47, 24.66], [3.71, 7.63, 25.37], [5.69, 9.73, 26.13], [3.88, 10.71, 46.32], [7.5, 10.71, 46.32], [1.9, 4.17, 45.39], [5.69, 1.59, 45.56], [7.5, 0.96, 45.32], [3.88, 0.96, 45.32], [1.9, 0.98, 45.31], [5.69, 9.69, 45.25], [3.59, 2.71, 44.17], [0.21, 2.71, 44.17], [4.08, 11.31, 43.72], [7.3, 11.31, 43.72], [1.9, 1.26, 42.75], [5.69, 3.63, 42.58], [7.57, 9.71, 42.59], [3.81, 9.71, 42.6], [1.9, 10.1, 42.64], [5.69, 1.2, 42.44], [3.5, 2.51, 41.33], [0.3, 2.51, 41.33], [4.07, 11.02, 41.09], [7.3, 11.01, 41.09], [1.9, 4.02, 39.93], [5.7, 1.59, 39.89], [0.01, 1.19, 39.84], [3.8, 1.19, 39.84], [1.89, 0.78, 39.79], [5.69, 9.73, 39.74], [3.52, 2.72, 38.59], [0.29, 2.74, 38.59], [4.08, 11.26, 38.34], [7.31, 11.25, 38.34], [1.9, 1.2, 37.19], [5.68, 3.62, 37.14], [0.0, 9.72, 37.09], [3.8, 9.72, 37.09], [1.91, 10.12, 37.04], [5.7, 1.17, 37.0], [3.51, 2.48, 35.84], [0.28, 2.49, 35.85], [4.07, 11.02, 35.6], [7.3, 11.01, 35.6], [1.9, 4.02, 34.45], [5.7, 1.59, 34.4], [0.01, 1.19, 34.35], [3.8, 1.19, 34.35], [1.89, 0.78, 34.3], [5.69, 9.73, 34.25], [3.51, 2.75, 33.14], [0.29, 2.76, 33.14], [4.06, 11.27, 32.81], [7.32, 11.28, 32.8], [1.9, 1.18, 31.8], [5.69, 3.59, 31.68], [0.01, 9.73, 31.57], [3.79, 9.73, 31.56], [1.9, 10.13, 31.53], [5.69, 1.11, 31.39], [3.51, 2.38, 30.48], [0.29, 2.38, 30.49], [4.03, 10.94, 29.87], [7.35, 10.95, 29.86], [1.9, 4.02, 29.01], [5.68, 1.48, 28.89], [0.08, 1.38, 28.88], [3.72, 1.38, 28.88], [1.9, 0.73, 28.62], [5.69, 9.52, 28.55], [3.65, 3.0, 27.84], [0.14, 2.99, 27.84], [3.88, 5.02, 46.32], [7.5, 5.02, 46.32], [1.9, 9.86, 45.39], [5.69, 7.28, 45.56], [7.5, 6.65, 45.32], [3.88, 6.65, 45.32], [1.9, 6.67, 45.31], [5.69, 4.01, 45.25], [3.59, 8.39, 44.17], [0.21, 8.39, 44.17], [4.08, 5.63, 43.72], [7.3, 5.63, 43.72], [1.9, 6.95, 42.75], [5.69, 9.31, 42.58], [7.57, 4.03, 42.59], [3.81, 4.03, 42.6], [1.9, 4.42, 42.64], [5.69, 6.89, 42.44], [3.5, 8.2, 41.33], [0.3, 8.19, 41.33], [4.07, 5.34, 41.09], [7.3, 5.32, 41.09], [1.9, 9.7, 39.93], [5.7, 7.28, 39.89], [0.01, 6.87, 39.84], [3.8, 6.88, 39.84], [1.89, 6.47, 39.79], [5.69, 4.04, 39.74], [3.52, 8.41, 38.59], [0.29, 8.42, 38.59], [4.08, 5.58, 38.34], [7.31, 5.57, 38.34], [1.9, 6.89, 37.19], [5.68, 9.31, 37.14], [0.0, 4.03, 37.09], [3.8, 4.03, 37.09], [1.91, 4.44, 37.04], [5.7, 6.86, 37.0], [3.51, 8.17, 35.84], [0.28, 8.18, 35.85], [4.07, 5.34, 35.6], [7.3, 5.32, 35.6], [1.9, 9.7, 34.45], [5.7, 7.28, 34.4], [0.01, 6.87, 34.35], [3.8, 6.88, 34.35], [1.89, 6.47, 34.3], [5.69, 4.04, 34.25], [3.54, 8.45, 33.15], [0.26, 8.46, 33.15], [4.07, 5.57, 32.84], [7.31, 5.57, 32.84], [1.9, 6.84, 31.79], [5.69, 9.37, 31.62], [7.57, 4.01, 31.6], [3.81, 4.01, 31.59], [1.9, 4.4, 31.58], [5.69, 6.87, 31.53], [3.5, 8.11, 30.53], [0.29, 8.11, 30.53], [4.07, 5.26, 30.02], [7.31, 5.26, 30.02], [1.9, 9.68, 28.9], [5.69, 7.15, 29.06], [0.07, 6.96, 29.04], [3.73, 6.96, 29.04], [1.9, 6.39, 28.96], [5.69, 4.01, 28.52], [3.64, 8.41, 27.84], [0.15, 8.41, 27.85]], "relaxed_positions_A": [[3.79, 3.78, 7.44], [1.89, 1.88, 8.2], [7.57, 11.36, 8.93], [1.89, 1.9, 10.84], [7.58, 11.36, 11.58], [1.9, 1.9, 12.32], [3.79, 3.79, 14.23], [1.9, 1.9, 14.98], [0.0, 0.0, 15.72], [1.9, 1.9, 17.64], [0.0, 0.0, 18.38], [1.9, 1.9, 19.13], [3.79, 3.79, 21.05], [1.9, 1.9, 21.75], [7.56, 11.34, 22.52], [1.9, 1.86, 24.27], [0.02, 0.07, 25.08], [1.9, 1.83, 25.75], [3.79, 7.57, 7.44], [1.89, 5.67, 8.2], [7.57, 3.78, 8.93], [1.89, 5.69, 10.84], [7.58, 3.78, 11.58], [1.9, 5.69, 12.32], [3.79, 7.58, 14.23], [1.9, 5.69, 14.98], [0.0, 3.79, 15.72], [1.9, 5.69, 17.64], [0.0, 3.79, 18.38], [1.9, 5.69, 19.13], [3.79, 7.58, 21.05], [1.9, 5.69, 21.85], [7.56, 3.83, 22.52], [1.9, 5.69, 24.58], [0.05, 3.7, 25.21], [1.9, 5.65, 26.08], [3.79, 11.36, 7.44], [1.89, 9.46, 8.2], [7.57, 7.57, 8.93], [1.89, 9.48, 10.84], [7.58, 7.57, 11.58], [1.9, 9.48, 12.32], [3.79, 11.37, 14.23], [1.9, 9.48, 14.98], [0.0, 7.58, 15.72], [1.9, 9.48, 17.64], [0.0, 7.58, 18.38], [1.9, 9.48, 19.13], [3.79, 11.37, 21.05], [1.9, 9.47, 21.8], [7.55, 7.57, 22.54], [1.9, 9.51, 24.44], [0.07, 7.63, 25.37], [1.9, 9.65, 25.92], [7.58, 3.78, 7.44], [5.68, 1.88, 8.2], [3.78, 11.36, 8.93], [5.68, 1.9, 10.84], [3.79, 11.36, 11.58], [5.69, 1.9, 12.32], [7.58, 3.79, 14.23], [5.69, 1.9, 14.98], [3.79, 0.0, 15.72], [5.69, 1.9, 17.64], [3.79, 0.0, 18.38], [5.69, 1.9, 19.13], [7.58, 3.79, 21.05], [5.69, 1.9, 21.78], [3.82, 11.34, 22.52], [5.69, 1.91, 24.37], [3.77, 0.07, 25.08], [5.69, 1.86, 25.85], [7.58, 7.57, 7.44], [5.68, 5.67, 8.2], [3.78, 3.78, 8.93], [5.68, 5.69, 10.84], [3.79, 3.78, 11.58], [5.69, 5.69, 12.32], [7.58, 7.58, 14.23], [5.69, 5.69, 14.98], [3.79, 3.79, 15.72], [5.69, 5.69, 17.64], [3.79, 3.79, 18.38], [5.69, 5.69, 19.13], [7.58, 7.58, 21.05], [5.69, 5.68, 21.76], [3.81, 3.83, 22.52], [5.69, 5.68, 25.0], [3.75, 3.7, 25.21], [5.69, 5.32, 26.44], [7.58, 11.36, 7.44], [5.68, 9.46, 8.2], [3.78, 7.57, 8.93], [5.68, 9.48, 10.84], [3.79, 7.57, 11.58], [5.69, 9.48, 12.32], [7.58, 11.37, 14.23], [5.69, 9.48, 14.98], [3.79, 7.58, 15.72], [5.69, 9.48, 17.64], [3.79, 7.58, 18.38], [5.69, 9.48, 19.13], [7.58, 11.37, 21.05], [5.69, 9.47, 21.79], [3.82, 7.57, 22.54], [5.69, 9.48, 24.66], [3.72, 7.63, 25.37], [5.69, 9.73, 26.12], [3.87, 10.7, 46.31], [7.5, 10.7, 46.31], [1.9, 4.16, 45.39], [5.69, 1.58, 45.55], [7.5, 0.95, 45.31], [3.88, 0.95, 45.31], [1.9, 0.97, 45.3], [5.69, 9.68, 45.25], [3.59, 2.69, 44.16], [0.21, 2.69, 44.16], [4.08, 11.3, 43.71], [7.3, 11.3, 43.71], [1.9, 1.25, 42.74], [5.69, 3.61, 42.57], [7.57, 9.7, 42.59], [3.81, 9.7, 42.59], [1.9, 10.09, 42.64], [5.69, 1.19, 42.43], [3.5, 2.5, 41.32], [0.3, 2.49, 41.33], [4.07, 11.01, 41.08], [7.3, 11.0, 41.08], [1.9, 4.01, 39.93], [5.7, 1.58, 39.88], [0.0, 1.18, 39.83], [3.79, 1.18, 39.83], [1.89, 0.77, 39.78], [5.69, 9.72, 39.74], [3.52, 2.71, 38.58], [0.29, 2.72, 38.58], [4.08, 11.25, 38.34], [7.31, 11.24, 38.34], [1.89, 1.19, 37.18], [5.68, 3.61, 37.13], [0.0, 9.7, 37.09], [3.79, 9.71, 37.09], [1.91, 10.11, 37.04], [5.69, 1.16, 36.99], [3.51, 2.47, 35.84], [0.28, 2.48, 35.84], [4.07, 11.01, 35.59], [7.3, 11.0, 35.59], [1.9, 4.01, 34.44], [5.7, 1.58, 34.39], [0.0, 1.18, 34.34], [3.79, 1.18, 34.34], [1.89, 0.77, 34.29], [5.69, 9.72, 34.25], [3.51, 2.74, 33.13], [0.29, 2.74, 33.13], [4.06, 11.26, 32.79], [7.31, 11.26, 32.79], [1.9, 1.17, 31.78], [5.69, 3.58, 31.65], [0.01, 9.72, 31.57], [3.79, 9.72, 31.56], [1.9, 10.13, 31.52], [5.69, 1.11, 31.38], [3.5, 2.38, 30.47], [0.29, 2.38, 30.47], [4.03, 10.95, 29.85], [7.35, 10.95, 29.84], [1.9, 4.03, 29.0], [5.69, 1.48, 28.87], [0.08, 1.37, 28.87], [3.72, 1.37, 28.87], [1.9, 0.72, 28.6], [5.69, 9.52, 28.55], [3.65, 2.99, 27.83], [0.14, 2.99, 27.83], [3.87, 5.01, 46.31], [7.5, 5.01, 46.31], [1.9, 9.84, 45.39], [5.69, 7.27, 45.55], [7.5, 6.64, 45.31], [3.88, 6.64, 45.31], [1.9, 6.66, 45.3], [5.69, 3.99, 45.25], [3.59, 8.38, 44.16], [0.21, 8.38, 44.16], [4.08, 5.61, 43.71], [7.3, 5.61, 43.71], [1.9, 6.94, 42.74], [5.69, 9.3, 42.57], [7.57, 4.01, 42.59], [3.81, 4.02, 42.59], [1.9, 4.4, 42.64], [5.69, 6.88, 42.43], [3.5, 8.18, 41.32], [0.3, 8.18, 41.33], [4.07, 5.32, 41.08], [7.3, 5.31, 41.08], [1.9, 9.69, 39.93], [5.7, 7.27, 39.88], [0.0, 6.86, 39.83], [3.79, 6.86, 39.83], [1.89, 6.45, 39.78], [5.69, 4.03, 39.74], [3.52, 8.4, 38.58], [0.29, 8.41, 38.58], [4.08, 5.57, 38.34], [7.31, 5.55, 38.34], [1.89, 6.88, 37.18], [5.68, 9.3, 37.13], [0.0, 4.02, 37.09], [3.79, 4.02, 37.09], [1.91, 4.42, 37.04], [5.69, 6.85, 36.99], [3.51, 8.15, 35.84], [0.28, 8.17, 35.84], [4.07, 5.32, 35.59], [7.3, 5.31, 35.59], [1.9, 9.69, 34.44], [5.7, 7.27, 34.39], [0.0, 6.86, 34.34], [3.79, 6.86, 34.34], [1.89, 6.45, 34.29], [5.69, 4.03, 34.25], [3.54, 8.44, 33.14], [0.26, 8.44, 33.14], [4.07, 5.56, 32.83], [7.3, 5.56, 32.83], [1.9, 6.84, 31.78], [5.69, 9.35, 31.6], [7.57, 4.0, 31.59], [3.81, 4.0, 31.59], [1.9, 4.41, 31.57], [5.69, 6.85, 31.52], [3.5, 8.11, 30.52], [0.29, 8.11, 30.51], [4.06, 5.26, 30.0], [7.31, 5.26, 30.0], [1.9, 9.66, 28.89], [5.69, 7.13, 29.04], [0.06, 6.96, 29.02], [3.73, 6.96, 29.02], [1.9, 6.4, 28.93], [5.69, 3.99, 28.52], [3.65, 8.42, 27.85], [0.14, 8.42, 27.84]], "largest_force_eV_per_A": 0.022}, "notes_on_the_results": {"warnings": ["LaGaO₃'s bare levels, and so the dipole, are those of its partly filled plane, and may be far from a real surface's. So may the line-up, where the crystals hardly bond."]}, "run_times": ["structure search with the learned potential PET-MAD and D3 (248 atoms): 486 s on 16 vCPUs (AMD EPYC).", "r²SCAN+rVV10 potentials and edges of a bulk crystal in our DFT code, 2 runs (3 to 20 atoms): 4 to 6 s each on 16 vCPUs (AMD EPYC, Intel Xeon).", "HSE06 band edges of a bulk crystal in our DFT code (3 atoms): 8 s on 16 vCPUs (AMD EPYC).", "HSE06 band edges of a bulk crystal in our DFT code (20 atoms): 12 s on 60 vCPUs (AMD EPYC).", "r²SCAN+rVV10 relaxation of a slab in our DFT code, 5 runs (108 to 248 atoms): 70 to 630 s each on 16 vCPUs (AMD EPYC, Intel Xeon).", "r²SCAN+rVV10 single point of a slab in our DFT code, 5 runs (108 to 248 atoms): 33 to 297 s each on 16 vCPUs (AMD EPYC, Intel Xeon)."]}